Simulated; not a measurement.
{"series": "Ta clusters on bare α-Al₂O₃(0001)", "what_changes": "the number of atoms", "about": "These values are gathered from the members' own records, and the series may have further members that aren't given here. A pair of members is compared in the methods that have both. The methods disagree on it if two put it in opposite orders, each by more than any stated margin, and it's otherwise too close to tell if one is within that margin. Signs are counted likewise. A percentage is null where the mean size is within the margin. Agreement between methods doesn't show that they're right.", "quantities": [{"quantity": "heaped less flat, for the whole cluster (positive if flat is lower), in eV", "methods_and_checks": ["Slab DFT in our DFT code, on the lowest flat and heaped clusters that a search with learned potentials and DFT found. Each semilocal method relaxed those, and any hybrid's or VASP's values are single points. A positive binding is a gain. One that breaks or much stretches a bond of the slab counts as reacted, and is used only where no other was found, or where most clusters react. A cluster is heaped if an atom sits on top of others, or stands over 1.2 Å above one and clearly further from the slab, so an upright one counts. Any other is called flat, and can be tilted, puckered or even three-dimensional. Either may be a saddle. This method missed our own marks against measurements. In r²SCAN+rVV10, dimers' binding on metals had a median error of 47% (0.09 eV; always guessing the measured median gives 34%), too strong in 6 of 14, with the right sign in 10 of 11 changes over 0.1 eV. Lone atoms' binding, nearly all on metals, had a median error of 26% (0.53 eV; always guessing the measured median gives 15%), too strong in 21 of 26, with the right sign in 48 of 62 changes over 0.1 eV. Whether the flat cluster of six is the lower gave the observed wetting in 50 of 59 pairs, and wrongly said 'wets' in 9 and 'does not wet' in 0, while guessing that metals alone are wetted gets 50. No nitride, silica or passivated face was among these. The search can miss a form's lowest cluster, and the slab, its mesh or a sheet's cell can be too small. A search of twice the effort from another seed, on 25 random pairs whose surface mostly stays intact, ended over 0.1 eV lower for 8 of 129 structures and as much higher for 1 (by at most 1.2 eV, or 11% of that one's binding against free atoms). It found 6 forms that the first hadn't, and missed 3. With a denser mesh (and a metal one layer thicker) or a wider sheet, the binding per atom of 12 clusters of four against free atoms moved by at most 0.09 eV (2%). Heaped less flat moved by at most 0.11 eV (10% of its mean size), but for one case whose new search missed the lowest heap, by 2.0 eV."], "members": [{"member": "2 atoms", "r²SCAN+rVV10": 0.82, "PBEsol": 0.86, "rev-vdW-DF2": 0.77, "HSE06+D3(BJ)": 0.61}, {"member": "3 atoms", "r²SCAN+rVV10": 2.4, "PBEsol": 2.95, "rev-vdW-DF2": 2.66}, {"member": "4 atoms", "note": "Its flat form's atoms differ in height by 1.6 Å, so that form isn't a level layer.", "r²SCAN+rVV10": 0.61, "PBEsol": 0.61, "rev-vdW-DF2": 0.56, "HSE06+D3(BJ)": 0.57}, {"member": "5 atoms", "note": "Its flat form's atoms differ in height by 1.8 Å, so that form isn't a level layer.", "r²SCAN+rVV10": 0.02, "PBEsol": -0.27, "rev-vdW-DF2": -0.26}, {"member": "6 atoms", "note": "Its flat form's atoms differ in height by 1.5 Å, so that form isn't a level layer. Its own record lists doubts.", "r²SCAN+rVV10": 0.28, "PBEsol": 0.01, "rev-vdW-DF2": -0.07, "HSE06+D3(BJ)": 0.55}], "agreement": {"margin": 0.05, "all methods": {"on_each_member's_sign": {"agree": 3, "disagree": 1, "too_close_to_tell": 1}, "on_each_pair's_order": {"agree": 8, "disagree": 0, "too_close_to_tell": 2}}, "PBEsol against r²SCAN+rVV10": {"on_each_member's_sign": {"agree": 3, "disagree": 0, "too_close_to_tell": 2}, "on_each_pair's_order": {"agree": 10, "disagree": 0}, "mean_difference": 0.006, "mean_absolute_difference_as_percent_of_the_mean_size": 27.8, "mean_absolute_difference_in_changes_between_members_as_percent_of_their_mean_size": 37.5}, "rev-vdW-DF2 against r²SCAN+rVV10": {"on_each_member's_sign": {"agree": 3, "disagree": 1, "too_close_to_tell": 1}, "on_each_pair's_order": {"agree": 10, "disagree": 0}, "mean_difference": -0.094, "mean_absolute_difference_as_percent_of_the_mean_size": 24.0, "mean_absolute_difference_in_changes_between_members_as_percent_of_their_mean_size": 27.4}, "HSE06+D3(BJ) against r²SCAN+rVV10": {"on_each_member's_sign": {"agree": 3, "disagree": 0}, "on_each_pair's_order": {"agree": 1, "disagree": 0, "too_close_to_tell": 2}, "mean_difference": 0.00667, "mean_absolute_difference_as_percent_of_the_mean_size": 30.4, "mean_absolute_difference_in_changes_between_members_as_percent_of_their_mean_size": 88.9}}}, {"quantity": "binding of the last atom, against a lone adatom, in eV", "methods_and_checks": ["Slab DFT in our DFT code, on the lowest flat and heaped clusters that a search with learned potentials and DFT found. Each semilocal method relaxed those, and any hybrid's or VASP's values are single points. A positive binding is a gain. One that breaks or much stretches a bond of the slab counts as reacted, and is used only where no other was found, or where most clusters react. A cluster is heaped if an atom sits on top of others, or stands over 1.2 Å above one and clearly further from the slab, so an upright one counts. Any other is called flat, and can be tilted, puckered or even three-dimensional. Either may be a saddle. This method missed our own marks against measurements. In r²SCAN+rVV10, dimers' binding on metals had a median error of 47% (0.09 eV; always guessing the measured median gives 34%), too strong in 6 of 14, with the right sign in 10 of 11 changes over 0.1 eV. Lone atoms' binding, nearly all on metals, had a median error of 26% (0.53 eV; always guessing the measured median gives 15%), too strong in 21 of 26, with the right sign in 48 of 62 changes over 0.1 eV. Whether the flat cluster of six is the lower gave the observed wetting in 50 of 59 pairs, and wrongly said 'wets' in 9 and 'does not wet' in 0, while guessing that metals alone are wetted gets 50. No nitride, silica or passivated face was among these. The search can miss a form's lowest cluster, and the slab, its mesh or a sheet's cell can be too small. A search of twice the effort from another seed, on 25 random pairs whose surface mostly stays intact, ended over 0.1 eV lower for 8 of 129 structures and as much higher for 1 (by at most 1.2 eV, or 11% of that one's binding against free atoms). It found 6 forms that the first hadn't, and missed 3. With a denser mesh (and a metal one layer thicker) or a wider sheet, the binding per atom of 12 clusters of four against free atoms moved by at most 0.09 eV (2%). Heaped less flat moved by at most 0.11 eV (10% of its mean size), but for one case whose new search missed the lowest heap, by 2.0 eV."], "members": [{"member": "2 atoms", "r²SCAN+rVV10": 1.79, "PBEsol": 2.21, "rev-vdW-DF2": 1.97, "HSE06+D3(BJ)": 1.71}, {"member": "3 atoms", "r²SCAN+rVV10": 2.95, "PBEsol": 3.45, "rev-vdW-DF2": 3.14}, {"member": "4 atoms", "note": "Its flat form's atoms differ in height by 1.6 Å, so that form isn't a level layer.", "r²SCAN+rVV10": 2.91, "PBEsol": 3.24, "rev-vdW-DF2": 3.05}, {"member": "5 atoms", "note": "Its flat form's atoms differ in height by 1.8 Å, so that form isn't a level layer.", "r²SCAN+rVV10": 2.71, "PBEsol": 3.37, "rev-vdW-DF2": 3.08}, {"member": "6 atoms", "note": "Its flat form's atoms differ in height by 1.5 Å, so that form isn't a level layer. Its own record lists doubts.", "r²SCAN+rVV10": 3.04, "PBEsol": 3.02, "rev-vdW-DF2": 2.69}], "agreement": {"margin": 0.05, "all methods": {"on_each_member's_sign": {"agree": 5, "disagree": 0}, "on_each_pair's_order": {"agree": 5, "disagree": 4, "too_close_to_tell": 1}}, "PBEsol against r²SCAN+rVV10": {"on_each_member's_sign": {"agree": 5, "disagree": 0}, "on_each_pair's_order": {"agree": 5, "disagree": 4, "too_close_to_tell": 1}, "mean_difference": 0.378, "mean_absolute_difference_as_percent_of_the_mean_size": 14.4, "mean_absolute_difference_in_changes_between_members_as_percent_of_their_mean_size": 55.8}, "rev-vdW-DF2 against r²SCAN+rVV10": {"on_each_member's_sign": {"agree": 5, "disagree": 0}, "on_each_pair's_order": {"agree": 5, "disagree": 3, "too_close_to_tell": 2}, "mean_difference": 0.106, "mean_absolute_difference_as_percent_of_the_mean_size": 9.2, "mean_absolute_difference_in_changes_between_members_as_percent_of_their_mean_size": 54.4}}}, {"quantity": "energy per atom over the bulk metal, in eV", "methods_and_checks": ["Slab DFT in our DFT code, on the lowest flat and heaped clusters that a search with learned potentials and DFT found. Each semilocal method relaxed those, and any hybrid's or VASP's values are single points. A positive binding is a gain. One that breaks or much stretches a bond of the slab counts as reacted, and is used only where no other was found, or where most clusters react. A cluster is heaped if an atom sits on top of others, or stands over 1.2 Å above one and clearly further from the slab, so an upright one counts. Any other is called flat, and can be tilted, puckered or even three-dimensional. Either may be a saddle. This method missed our own marks against measurements. In r²SCAN+rVV10, dimers' binding on metals had a median error of 47% (0.09 eV; always guessing the measured median gives 34%), too strong in 6 of 14, with the right sign in 10 of 11 changes over 0.1 eV. Lone atoms' binding, nearly all on metals, had a median error of 26% (0.53 eV; always guessing the measured median gives 15%), too strong in 21 of 26, with the right sign in 48 of 62 changes over 0.1 eV. Whether the flat cluster of six is the lower gave the observed wetting in 50 of 59 pairs, and wrongly said 'wets' in 9 and 'does not wet' in 0, while guessing that metals alone are wetted gets 50. No nitride, silica or passivated face was among these. The search can miss a form's lowest cluster, and the slab, its mesh or a sheet's cell can be too small. A search of twice the effort from another seed, on 25 random pairs whose surface mostly stays intact, ended over 0.1 eV lower for 8 of 129 structures and as much higher for 1 (by at most 1.2 eV, or 11% of that one's binding against free atoms). It found 6 forms that the first hadn't, and missed 3. With a denser mesh (and a metal one layer thicker) or a wider sheet, the binding per atom of 12 clusters of four against free atoms moved by at most 0.09 eV (2%). Heaped less flat moved by at most 0.11 eV (10% of its mean size), but for one case whose new search missed the lowest heap, by 2.0 eV."], "members": [{"member": "2 atoms", "r²SCAN+rVV10": 3.61, "PBEsol": 3.76, "rev-vdW-DF2": 3.52}, {"member": "3 atoms", "r²SCAN+rVV10": 2.92, "PBEsol": 2.98, "rev-vdW-DF2": 2.8}, {"member": "4 atoms", "note": "Its flat form's atoms differ in height by 1.6 Å, so that form isn't a level layer.", "r²SCAN+rVV10": 2.59, "PBEsol": 2.65, "rev-vdW-DF2": 2.47}, {"member": "5 atoms", "note": "Its flat form's atoms differ in height by 1.8 Å, so that form isn't a level layer.", "r²SCAN+rVV10": 2.43, "PBEsol": 2.42, "rev-vdW-DF2": 2.26}, {"member": "6 atoms", "note": "Its flat form's atoms differ in height by 1.5 Å, so that form isn't a level layer. Its own record lists doubts.", "r²SCAN+rVV10": 2.27, "PBEsol": 2.32, "rev-vdW-DF2": 2.18}], "agreement": {"margin": 0.04, "all methods": {"on_each_member's_sign": {"agree": 5, "disagree": 0}, "on_each_pair's_order": {"agree": 10, "disagree": 0}}, "PBEsol against r²SCAN+rVV10": {"on_each_member's_sign": {"agree": 5, "disagree": 0}, "on_each_pair's_order": {"agree": 10, "disagree": 0}, "mean_difference": 0.062, "mean_absolute_difference_as_percent_of_the_mean_size": 2.4, "mean_absolute_difference_in_changes_between_members_as_percent_of_their_mean_size": 10.4}, "rev-vdW-DF2 against r²SCAN+rVV10": {"on_each_member's_sign": {"agree": 5, "disagree": 0}, "on_each_pair's_order": {"agree": 10, "disagree": 0}, "mean_difference": -0.118, "mean_absolute_difference_as_percent_of_the_mean_size": 4.3, "mean_absolute_difference_in_changes_between_members_as_percent_of_their_mean_size": 6.0}}}]}